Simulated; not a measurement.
{"series": "Local modes of N_O–Y_Zr in Hf₀.₅Zr₀.₅O₂ in hafnia's polar orthorhombic form, with Hf and Zr in alternate (001) planes, by charge", "what_changes": "the charge", "about": "These values are gathered from the members' own records, and the series may have further members that aren't given here. A pair of members is compared in the methods that have both. The methods disagree on it if two put it in opposite orders, each by more than any stated margin, and it's otherwise too close to tell if one is within that margin. Signs are counted likewise. A percentage is null where the mean size is within the margin. Agreement between methods doesn't show that they're right.", "quantities": [{"quantity": "the harmonic wavenumber of the highest local vibrational mode of the defect's light atoms and their neighbours, in cm⁻¹", "methods_and_checks": ["Plane-wave PAW DFT in VASP, by finite displacements, in cells of 64 to 224 sites. Each method relaxes the defect itself, on one fixed lattice. A mode counts as local only outside the host's phonon bands, so a defect with none may still vibrate faster than one whose mode lies in a gap between them. Another method's value is for the mode that is highest in r²SCAN, though it may not be that method's own highest. It's r²SCAN's value times their ratio, which may be from a smaller cell or fewer k-points. A small v is a vacancy. For modes of heavier atoms, r²SCAN passed a check against 45 measured lines in semiconductors, with none in an oxide. It found no mode for one. Its harmonic values of the rest were 2.0% off on average and 9% at worst, and its changes between defects in one host were 8% off, with the right sign in 269 of the 270 that were over 3%. HSE06 was about 2% off, and PBEsol and RPBE 3 to 4% too low."], "members": [{"member": "0", "note": "In r²SCAN it lies 3% above the host's phonon bands, but so near them that the longest longitudinal optical waves, which the cell lacks, may reach it. The light atom with the largest share is N (58%), which is nearest to O at 1.55 Å and Hf at 2.13 Å.", "r²SCAN": 810.0, "HSE06": 868.0, "PBEsol": 820.0, "RPBE": 793.0}, {"member": "+1", "note": "In r²SCAN it lies 34% above the host's phonon bands. The light atom with the largest share is N (56%), which is nearest to O at 1.38 Å and Hf at 2.16 Å.", "r²SCAN": 1051.0, "HSE06": 1148.0, "PBEsol": 1068.0, "RPBE": 1022.0}, {"member": "+2", "note": "In r²SCAN it lies 20% above the host's phonon bands. The light atom with the largest share is N (66%), which is nearest to O at 1.46 Å and O at 1.48 Å. Its form may be metastable in r²SCAN.", "r²SCAN": 937.0, "HSE06": 998.0, "PBEsol": 937.0, "RPBE": 913.0}, {"member": "+3", "note": "In r²SCAN it lies 45% above the host's phonon bands. The light atom with the largest share is N (57%), which is nearest to O at 1.34 Å and O at 1.36 Å.", "r²SCAN": 1137.0, "HSE06": 1225.0, "PBEsol": 1110.0, "RPBE": 1091.0}], "agreement": {"margin": 10.0, "all methods": {"on_each_member's_sign": {"agree": 4, "disagree": 0}, "on_each_pair's_order": {"agree": 6, "disagree": 0}}, "HSE06 against r²SCAN": {"on_each_member's_sign": {"agree": 4, "disagree": 0}, "on_each_pair's_order": {"agree": 6, "disagree": 0}, "mean_difference": 76.0, "mean_absolute_difference_as_percent_of_the_mean_size": 7.7, "mean_absolute_difference_in_changes_between_members_as_percent_of_their_mean_size": 13.2}, "PBEsol against r²SCAN": {"on_each_member's_sign": {"agree": 4, "disagree": 0}, "on_each_pair's_order": {"agree": 6, "disagree": 0}, "mean_difference": 0.0, "mean_absolute_difference_as_percent_of_the_mean_size": 1.4, "mean_absolute_difference_in_changes_between_members_as_percent_of_their_mean_size": 13.0}, "RPBE against r²SCAN": {"on_each_member's_sign": {"agree": 4, "disagree": 0}, "on_each_pair's_order": {"agree": 6, "disagree": 0}, "mean_difference": -29.0, "mean_absolute_difference_as_percent_of_the_mean_size": 2.9, "mean_absolute_difference_in_changes_between_members_as_percent_of_their_mean_size": 8.4}}}]}